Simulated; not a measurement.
{"film": "amorphous In–Ga–Zn oxide (In:Ga:Zn = 10:1:1)", "defect": "one H in an oxygen vacancy", "series": "Single H atoms in oxygen vacancies in amorphous In–Ga–Zn oxide (In:Ga:Zn = 10:1:1), from site to site", "method": "Plane-wave PAW DFT in our DFT code, at the one k-point (¼, ¼, ¼) and at the film's own fixed lattice. r²SCAN found the structures, with the middle of a smooth cutoff at 330 eV in the searches and then at 540 eV. HSE06, DD-PBE0 and HISS are single points at those structures, at 510 eV. DD-PBE0 has 1/ε∞ = 0.25 of exact exchange, by the film's calculated ε∞, and HISS is a double range-separated hybrid. An even number of electrons was relaxed without spin, and then tested for a lower magnetic state in r²SCAN, but in the hybrids only at saddles with a narrow gap. \"HSE06, relaxed\" is no single point, but has each structure converged again in HSE06. At each charge DFT relaxed starting structures about the site, and for a full shell that stayed there a learned potential proposed more. The lowest form at the site was taken, which needn't be the lowest in the cell. Where hops were searched, it then settled, step by step, into any lower minimum that it reaches with its electrons kept, either over less than 0.2 eV or, if that minimum is no hop away, by a way no higher than its lowest hop. Values are for the settled form unless they say otherwise. Only forms with the H on metal were searched, and a hydroxyl beside trapped electrons may lie lower. Further electrons count as the defect's if a metal within 4.2 Å of the H has a good share of them, so their trap may be a new bond beside it. Some starts at −1 moved metals or an O by 1 to 3 Å to make room for one, and how fast such a form arises is unknown. The learned potential followed up only the first round of those starts, and only where that gave a new or lower form. A hop moves an O or H by over 1.5 Å to another site, or changes what an H is bonded to. It keeps any trapped electrons at every minimum and saddle on its way, and in r²SCAN has a barrier back of at least 0.15 eV. Its barrier is r²SCAN's highest saddle over the start, with no zero-point energy or correction for images. Where it has several, those within 0.1 eV of that one were tested too, and some lower ones, as where its prefactor is large. Its rate adds the waiting time over any of them that lengthens the wait by a quarter or more in some method. An untested one may still be the slowest. A rate is along that one way, and counts no time in any minimum but the start. A hop's end may fall further. A single hop may be undone, so these aren't the activation energies of diffusion. Climbing-image nudged elastic bands (NEBs) ran towards the likeliest neighbouring minima. A saddle was sought at each hump, and any that converged was relaxed down both sides, until saddles, or NEBs with no hump, joined the two ends, or a few rounds had run. The lowest hops found are given, with each sort of end in turn. Rates are from harmonic transition-state theory with quantum modes and no thermal expansion, times Skodje and Truhlar's tunnelling factor for a parabolic barrier. A prefactor is one saddle's rate divided by exp(−barrier/kT), so it includes the zero-point energy, which the barrier leaves out. Every method's rate has r²SCAN's prefactor, in which any other mode within 15 cm⁻¹ of zero counts as 15. The modes are the whole cell's, at the lower cutoff. Structures and charges are r²SCAN's. In, Ga and Zn count as bonded to O within 2.65, 2.35 and 2.5 Å, and to H within 2.45, 2.2 and 2.25. A bond to O is broken or made if it passes that by 0.15 Å on both sides. Coordinates are in Å from the O, the vacant site, the H or the middle of two H.", "film's_making": "The film is modelled by 7 cubic, periodic and stoichiometric cells of 177 atoms, with no surface and no hydrogen of their own. A learned potential cooled each from a melt, at 30 K/ps from 1,900 to 700 K, at no pressure. Most compositions were cooled more slowly, but those like this one then tend to crystallise. 1 more of this film's cells was dropped for beginning to crystallise. r²SCAN relaxed the cells to zero pressure, though a cube keeps a shear stress of about 1 GPa, and aged them: it put a vacancy (neutral, and +2) or a proton at each O, or a hydride beside each metal atom, relaxed, undid that and relaxed again, and kept any form that was over 0.04 eV lower with no O–O or metal–metal bond. A wider search can still find lower ones. A sputtered or ALD film isn't made so, and its structure may differ.", "known_errors": "At 34 sites r²SCAN's search was repeated with twice the effort and another seed. Of their 50 lowest barriers, 37 stayed within 0.05 eV. The rest moved by a median of 24%, and three several-fold, mostly as the defect began in another form. At the full cutoff and with opposite finite differences, 12 hops' r²SCAN prefactors moved by 0.08 of a decade (root mean square; 20%), but the harmonic approximation itself wasn't tested. Converged again in cells eight times as large, in r²SCAN at the lower cutoff, 61 barriers moved by 0.10 eV (root mean square; 12% of their mean), and most where the defect rearranges the film widely. Nine more had saddles whose filled level lay over r²SCAN's conduction edge or within 0.3 eV of it, and at least four of those ionised. Even with their electrons kept at the defect, the nine fell by 25% on average (17% in HSE06 at those structures), and two by over 75%. At the same structures, 31 r²SCAN barriers differed in VASP by 0.05 eV (root mean square; 6%). Against the RPA at the same structures, 36 barriers of defects with H were on average 12% lower in r²SCAN, and 7 to 8% in HSE06 and DD-PBE0, while HISS's scattered by 12%. For 24 of bare vacancies, the root mean square difference was 5% in HSE06 and DD-PBE0, 10% in r²SCAN and 14% in HISS.", "lab_check": "We found no measured barrier or rate that is known to be this defect's, so these values are unchecked. Models of films' anneals and transistors' drift that were built on like calculations have missed their tests against measurements.", "cell": {"atoms": "In60 Ga6 Zn6 O105", "side_Å": 13.31, "film's_density_g/cm³": 6.57}, "site": "cell 6, site 122 (Ga2Zn), an O that was chosen at random, apart from its cell's others", "charges": [{"charge": "+1", "start": {"vacant_O_site_in_the_perfect_film": {"its_metals_(and_how_many_O_each_has)": "Ga at 1.86 Å (4 O), Ga at 1.87 Å (4 O), Zn at 1.97 Å (4 O)", "Bader_charge_e": -1.31, "electron's_potential_energy_over_the_mean_at_O_eV": -0.31}, "hydrogen_is": "H on metal", "hydrogen": [{"nearest_O_Å": 2.738, "its_metals": "Ga at 1.61 Å (3 O), Zn at 2.04 Å (4 O)", "Bader_charge_e": -0.45}]}, "search": "50 relaxations at neighbouring places, 31 NEBs and 42 saddles, after pooling with another search in this cell", "ionising": "It can give electrons to the conduction band, as it becomes a hydroxyl. In r²SCAN the lowest such way found has its top 1.40 eV over the start. That is only an upper bound, and has no rate, since the band lies well over its true edge at this k-point.", "hops": [{"hop": "from H on metal to a hydroxyl", "saddles_on_the_way": 3, "H_moves_Å": [1.75], "film's_change": {"furthest_move": "Ga by 1.19 Å", "move_over_0.5_Å": "1 Ga, 3 O and 1 In", "bonds_broken": "1 In–O and 1 Ga–O", "bonds_made": "2 In–O"}, "saddle": {"its_unstable_mode_moves_most": "H", "hydrogen": [{"nearest_O_Å": 1.458, "its_metals": "Ga at 1.81 Å (3 O), Ga at 2.05 Å (3 O)", "Bader_charge_e": -0.11}], "atoms_within_3.5_Å_of_the_moving_H_xyz": "H 0.00 0.00 0.00; O 0.28 1.43 -0.03; Ga 0.36 -0.77 1.60; Ga 0.39 -1.75 -0.98; In 1.94 1.07 -1.48; O 0.30 0.71 2.61; O 2.16 -1.15 -1.22; O 0.05 1.01 -2.57; In -1.27 2.53 -1.02; O 1.79 -1.94 1.59; Ga -1.44 -0.14 -2.72; Zn -2.45 -1.50 1.19; O -0.83 -2.11 2.17; O -0.30 -1.65 -2.68; O -3.05 0.22 0.80; In 0.61 2.62 1.72; O 2.97 1.73 0.26; O -0.04 -3.47 -0.38", "imaginary_wavenumber_cm⁻¹": 1288}, "end": {"hydrogen_is": "a hydroxyl", "hydrogen": [{"nearest_O_Å": 0.976, "next_O_Å": 2.41, "between_those_O_Å": 2.76, "nearest_O's_metals": "In at 2.15 Å (6 O), In at 2.18 Å (5 O), In at 2.36 Å (6 O)", "Bader_charge_e": 0.53}], "trapped_electrons": {"of_the_highest_filled_level": "Ga with 3 O has 16% (and gains 0.57 e), Ga with 3 O has 14% (and gains 0.58 e)", "closest_of_those_metals": "Ga–Ga at 2.59 Å, against 3.13 in the perfect film"}}, "end_over_the_start_eV": {"r²SCAN": 0.49, "HSE06": 0.48, "DD-PBE0": 0.49, "HISS": 0.67, "HSE06, relaxed": 0.49}, "barrier_eV": {"r²SCAN": 1.39, "HSE06": 1.48, "DD-PBE0": 1.49, "HISS": 1.72, "HSE06, relaxed": 1.48}, "barrier's_range_across_methods": {"eV": 0.33, "percent_of_their_mean": 22}, "zero-point_change_eV": -0.07, "rates": {"100 °C": {"prefactor_THz": 150.0, "log10_of_the_rate_per_second": {"r²SCAN": -4.6, "HSE06": -5.8, "DD-PBE0": -5.9, "HISS": -9.1, "HSE06, relaxed": -5.8}, "range_in_decades": 4.5, "H's_rate_over_D's": 4.0}, "250 °C": {"prefactor_THz": 46.0, "log10_of_the_rate_per_second": {"r²SCAN": 0.3, "HSE06": -0.6, "DD-PBE0": -0.7, "HISS": -2.9, "HSE06, relaxed": -0.5}, "range_in_decades": 3.2, "H's_rate_over_D's": 2.2}, "400 °C": {"prefactor_THz": 31.0, "log10_of_the_rate_per_second": {"r²SCAN": 3.1, "HSE06": 2.4, "DD-PBE0": 2.3, "HISS": 0.6, "HSE06, relaxed": 2.4}, "range_in_decades": 2.5, "H's_rate_over_D's": 1.8}}}, {"hop": "from H on metal to a hydroxyl", "saddles_on_the_way": 4, "H_moves_Å": [2.58], "film's_change": {"furthest_move": "O by 1.38 Å", "move_over_0.5_Å": "5 O, 2 Ga and 1 In", "bonds_broken": "1 In–O and 2 Ga–O", "bonds_made": "4 In–O"}, "saddle": {"its_unstable_mode_moves_most": "H", "hydrogen": [{"nearest_O_Å": 1.445, "next_O_Å": 2.7, "between_those_O_Å": 3.33, "nearest_O's_metals": "Zn at 1.92 Å (4 O), In at 2.31 Å (6 O), In at 2.45 Å (6 O)", "its_metals": "Ga at 1.93 Å (3 O), Ga at 1.94 Å (3 O)", "Bader_charge_e": -0.12}], "atoms_within_3.5_Å_of_the_moving_H_xyz": "H 0.00 0.00 0.00; O -1.33 0.55 0.08; Ga 1.12 -0.06 1.56; Ga 1.05 -1.33 -0.96; Zn -1.64 -0.97 1.20; O 0.14 -1.55 2.20; O 0.65 1.39 -2.33; Ga -0.85 0.27 -2.67; In -0.57 2.70 -0.83; O 0.56 1.39 2.49; O 0.32 -1.22 -2.64; O 1.38 2.68 -0.07; O 0.64 -3.03 -0.31; O 2.81 -0.75 -1.23; O -2.32 -0.87 -2.11; In 2.63 1.49 -1.45; O 2.93 -0.29 1.82; O -1.95 1.91 -2.15", "imaginary_wavenumber_cm⁻¹": 1243}, "end": {"hydrogen_is": "a hydroxyl", "hydrogen": [{"nearest_O_Å": 0.969, "next_O_Å": 2.44, "between_those_O_Å": 3.2, "nearest_O's_metals": "Zn at 1.94 Å (4 O), In at 2.27 Å (6 O), In at 2.54 Å (6 O)", "Bader_charge_e": 0.59}], "trapped_electrons": {"of_the_highest_filled_level": "Ga with 3 O has 18% (and gains 0.60 e), Ga with 3 O has 18% (and gains 0.59 e)", "closest_of_those_metals": "Ga–Ga at 2.58 Å, against 3.13 in the perfect film"}}, "end_over_the_start_eV": {"r²SCAN": 0.04, "HSE06": 0.15, "DD-PBE0": 0.15, "HISS": 0.44, "HSE06, relaxed": 0.11}, "barrier_eV": {"r²SCAN": 1.57, "HSE06": 1.76, "DD-PBE0": 1.77, "HISS": 2.14, "HSE06, relaxed": 1.75}, "barrier's_range_across_methods": {"eV": 0.57, "percent_of_their_mean": 32}, "zero-point_change_eV": -0.12, "rates": {"100 °C": {"prefactor_THz": 4000.0, "log10_of_the_rate_per_second": {"r²SCAN": -5.6, "HSE06": -8.2, "DD-PBE0": -8.3, "HISS": -13.3, "HSE06, relaxed": -8.0}, "range_in_decades": 7.7, "H's_rate_over_D's": 3.8}, "250 °C": {"prefactor_THz": 1100.0, "log10_of_the_rate_per_second": {"r²SCAN": -0.1, "HSE06": -1.9, "DD-PBE0": -2.0, "HISS": -5.5, "HSE06, relaxed": -1.8}, "range_in_decades": 5.5, "H's_rate_over_D's": 2.2}, "400 °C": {"prefactor_THz": 690.0, "log10_of_the_rate_per_second": {"r²SCAN": 3.1, "HSE06": 1.7, "DD-PBE0": 1.6, "HISS": -1.2, "HSE06, relaxed": 1.7}, "range_in_decades": 4.3, "H's_rate_over_D's": 1.8}}}, {"hop": "H moves among the metals", "saddles_on_the_way": 3, "H_moves_Å": [3.7], "film's_change": {"furthest_move": "O by 1.64 Å", "move_over_0.5_Å": "4 O and 1 Ga", "bonds_broken": "3 In–O", "bonds_made": "1 In–O and 1 Zn–O"}, "saddle": {"its_unstable_mode_moves_most": "H", "hydrogen": [{"nearest_O_Å": 2.258, "its_metals": "Ga at 1.73 Å (3 O), In at 2.10 Å (5 O), In at 2.31 Å (5 O)", "Bader_charge_e": -0.47}], "atoms_within_3.5_Å_of_the_moving_H_xyz": "H 0.00 0.00 0.00; Ga -0.92 0.53 -1.36; In 1.85 1.00 -0.03; O -1.99 -0.87 -0.64; In -1.24 -1.31 1.44; O 0.57 1.67 -1.59; O 1.97 -0.67 1.36; O 0.78 2.08 1.49; O -0.19 -2.83 0.41; O -2.08 0.76 2.03; In -0.89 -2.68 -1.60; Ga -0.75 2.07 2.42; O 1.16 -2.24 -2.11; In 1.76 -2.68 0.92; In 1.28 0.00 3.22", "imaginary_wavenumber_cm⁻¹": 180}, "end": {"hydrogen_is": "H on metal", "hydrogen": [{"nearest_O_Å": 2.347, "its_metals": "Ga at 1.58 Å (3 O), In at 2.06 Å (5 O)", "Bader_charge_e": -0.46}]}, "end_over_the_start_eV": {"r²SCAN": 1.04, "HSE06": 1.03, "DD-PBE0": 1.03, "HISS": 1.05, "HSE06, relaxed": 1.02}, "barrier_eV": {"r²SCAN": 1.98, "HSE06": 2.02, "DD-PBE0": 2.02, "HISS": 2.16, "HSE06, relaxed": 2.02}, "barrier's_range_across_methods": {"eV": 0.18, "percent_of_their_mean": 9}, "zero-point_change_eV": -0.04, "rates": {"100 °C": {"prefactor_THz": 130.0, "log10_of_the_rate_per_second": {"r²SCAN": -12.6, "HSE06": -13.1, "DD-PBE0": -13.2, "HISS": -15.0, "HSE06, relaxed": -13.1}, "range_in_decades": 2.4, "H's_rate_over_D's": 1.3}, "250 °C": {"prefactor_THz": 110.0, "log10_of_the_rate_per_second": {"r²SCAN": -5.0, "HSE06": -5.4, "DD-PBE0": -5.4, "HISS": -6.7, "HSE06, relaxed": -5.4}, "range_in_decades": 1.7, "H's_rate_over_D's": 1.3}, "400 °C": {"prefactor_THz": 110.0, "log10_of_the_rate_per_second": {"r²SCAN": -0.8, "HSE06": -1.1, "DD-PBE0": -1.1, "HISS": -2.1, "HSE06, relaxed": -1.1}, "range_in_decades": 1.3, "H's_rate_over_D's": 1.2}}}], "notes": ["The search ended while the defect was still finding lower forms, so few of this one's hops were tried."]}], "note_on_the_runs": "A run of rough relaxations has up to four, with the time of all and the steps of the longest.", "run_times": ["rough r²SCAN relaxations of a search, in our DFT code, 9 runs (177 atoms): 297 to 585 s each on 8 vCPUs (AMD EPYC, Intel Xeon).", "rough r²SCAN bands, with their saddles and descents, in our DFT code, 31 runs (177 atoms): 148 to 1,971 s each on 8 vCPUs (AMD EPYC, AMD EPYC 9755, Intel Xeon).", "rough r²SCAN relaxations of a search, in our DFT code, 9 runs (177 atoms): 527 to 1,631 s each on 4 vCPUs (AMD EPYC, AMD EPYC 9755, Intel Xeon).", "a rough r²SCAN saddle and its descents, in our DFT code, 3 runs (177 atoms): 412 to 460 s each on 4 vCPUs (AMD EPYC).", "r²SCAN saddle search and single point, in our DFT code, 4 runs (177 atoms): 229 to 500 s each on 8 vCPUs (AMD EPYC, AMD EPYC 9755).", "single points in HSE06, DD-PBE0, HISS, with the search for lower states, in our DFT code, 2 runs (177 atoms): 41 to 43 s each on one H100.", "HSE06 saddle search and single point, in our DFT code (177 atoms): 34 s on one H100.", "r²SCAN relaxation and single point, in our DFT code, 3 runs (177 atoms): 185 to 510 s each on 8 vCPUs (AMD EPYC, Intel Xeon).", "HSE06 relaxation and single point, in our DFT code (177 atoms): 24 s on one H100.", "the whole cell's rough r²SCAN force constants, by finite differences, in our DFT code, 2 runs (177 atoms): 215 to 231 s each on one H100.", "single points in HSE06, DD-PBE0, HISS, with the search for lower states, in our DFT code, 4 runs (177 atoms): 743 to 2,232 s each on 16 vCPUs (AMD EPYC, Intel Xeon).", "HSE06 saddle search and single point, in our DFT code, 2 runs (177 atoms): 1,678 to 2,319 s each on 16 vCPUs (Intel Xeon).", "HSE06 relaxation and single point, in our DFT code, 2 runs (177 atoms): 961 to 1,335 s each on 16 vCPUs (Intel Xeon).", "the whole cell's rough r²SCAN force constants, by finite differences, in our DFT code, 2 runs (177 atoms): 15,597 to 18,060 s each on 4 vCPUs (AMD EPYC)."]}